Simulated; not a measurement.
{"series": "Thermal ALD on Al₃Ti(110) from TiI4", "what_changes": "the co-reactant", "about": "These values are gathered from the members' own records, and the series may have further members that aren't given here. A pair of members is compared in the methods that have both. The methods disagree on it if two put it in opposite orders, each by more than any stated margin, and it's otherwise too close to tell if one is within that margin. Signs are counted likewise. A percentage is null where the mean size is within the margin. Agreement between methods doesn't show that they're right.", "quantities": [{"quantity": "the lowest temperature at which the film grows, limited or not, in K", "methods_and_checks": ["Our own mean-field simulations of thermal ALD on one face of the film, every 25 °C from 50 to 650 °C, with rate constants from plane-wave DFT: rev-vdW-DF2's structures and vibrations, and each functional's single points. Doses are 10 Pa of the precursor for 2 s and 100 Pa of each co-reactant for 10 s. optB88-vdW is close kin to rev-vdW-DF2, and RPBE has no dispersion, which can give a molecule a false barrier to landing. The model has only the film's own surface and buries free carbon only where a quantity says so, so it can miss the decomposition that ends a real window. It assumes that by-products never return, so that an uphill cycle can run, that a dose of Si or B limits itself, and that just one layer of a compound film can react in a cycle, and mixes freely. It also assumes that H and a co-reactant's own species don't crowd the precursor's, though in DFT's layers they do. Many windows rest on that, so a note gives rev-vdW-DF2's value with shared crowding where it differs. Each cycle has its own list of steps, whose choice can change a carbon-bearing precursor's growth hundreds of times, and decide whether there is any. A full layer can jam, since a step's products need their whole size in it, which can give a false lack of growth. Growth can be very sensitive to those sizes: making one residue 7% smaller cut one cycle's a hundredfold, and giving fragments that differ only in H their own sizes, in place of one, moved some onsets by over 200 K, in several functionals alike. Growth counts as the film's where it's near its composition, the precursor doesn't go on depositing with its residues, and no one foreign solid stays favoured, with over one atom a nm² of its foreign elements on the face, through all the doses (in unlimited growth, the precursor's) of the last cycle, or of most of the last ones where they swing. One usually is after some dose, so a real film may be impure. Growth doesn't count as self-limited where a longer dose of the precursor, or of a co-reactant with Al or Zn, was found to raise the deposit steeply, to several layers. All four functionals put every checked deposition from a halide, a carbonyl or RuO4 too far uphill, by about half of its enthalpy's mean size, so a lack of growth, or etching, may be false even where they agree. This model missed our pass mark against published processes (70% of each outcome right, and temperatures within 50 K, better than guessing their median and 75% in order). So did an earlier version, whose cases guided its changes. It ran at its own doses, on flat faces, and is fitted to no case, but wasn't built blind to any. Growth counted, self-limited or not, at any temperature that the paper tried, unless one foreign solid stayed favoured. The figures are rev-vdW-DF2's. Its new cases are too few for a pass. Of 6 processes that grew the metal, it grew it in 3, but all of those are just old cases with one more dose. In 6 that grew an oxide or a nitride, it grew no metal, but nothing else either. For 7 precursors, its temperatures of decomposition were a mean 219 K from the published ones (42% of the absolute temperature; +162 K with its sign), or 120 K (23%; +40 K) if their carbon can become graphite, against 85 K for guessing their median. Many of the published ones are only upper bounds, and one is disputed. On the old cases, which are no test of the changes, it grew the metal in 19 of the 24 that did (RPBE in 4, and rev-vdW-DF2 in 2 if every adsorbate crowds every other), and wrongly in 3 of the 11 that didn't. It was off by 78 K (16%; +58 K) in 18 lowest reported temperatures of growth, against 47 K for guessing, and by 267 K (50%; +255 K) in 8 of decomposition, or 126 K (24%; +37 K) with graphite, against 86 K. Temperatures outside 50 to 650 °C count as those ends, and without graphite 9 of the 15 precursors didn't decompose below 650 °C. Most of the processes that grew the metal burn the ligands of Ru, Rh or Ir, and none confirms the model's growth from a chloride, or of a silicide or an aluminide. The model also missed our pass mark on published processes for Co, Cu, Ni, Pt, W and four nitrides, with no silicide or aluminide among them. They were listed beforehand, but the model was then changed after runs on closely related cycles, and a few weren't calculated. In rev-vdW-DF2 it grew the metal in 13 of 15 that did (7 if every adsorbate crowds every other, and 4 in RPBE), though two of those were only a Cu precursor's own decomposition. The count stayed at 13 until more of nitrogen's steps were added, which made it 14, but that came after these results had been seen, so the gain is no test. It grew the metal in just 2 of 12 more that had been set aside as poorer tests. It grew a conducting nitride in 2 of 10 that did, and only from 450 °C. Of 28 that gave an oxide, another nitride or nothing, it wrongly grew the conductor in 11 (4 with that crowding), and nothing in 14. With O₂ or O₃ as the only co-reactant, all 12 processes of Co, Cu, Ni and W really gave oxides, but it gave the metal in 7. It was off by a mean 122 K (23% of the absolute temperature; +89 K with its sign) in 11 lowest reported temperatures of growth, most of all on the nitrides, against 79 K for guessing their median. In 11 temperatures of decomposition, many only bounds and none on Cu or Ni, it was off by 264 K (51%; +264 K), or 135 K (26%; +84 K) with graphite, against 66 K. Those figures count as 650 °C the 2 that didn't grow below that, and the 7 that didn't decompose (1 with graphite)."], "members": [{"member": "Al(C2H5)3", "note": "None up to 923 K in rev-vdW-DF2, r²SCAN+rVV10, optB88-vdW and RPBE. The cycles already deposit from 598 K in rev-vdW-DF2 (solid TiC), and only the favouring of that solid keeps this from counting. How much of it would form wasn't calculated. TiI3 (which is assumed to be as volatile as TiBr3) leaves as fast as its vapour pressure in the model allows at 200 to 275 °C in r²SCAN+rVV10; 200 to 225 °C in optB88-vdW. That rate is an upper bound, and the pressure can be several powers of ten off, so any etching, onset or end of growth there is unsure. At 100 to 125 °C in RPBE the cycles don't settle, but swing, and their mean is given. Such swings need the model's uniform layer, and may not be real. In rev-vdW-DF2 at 325 to 400 °C a dose converts or removes nearly all of the main solid in the one layer within reach, so with a deeper reach it might go on. Near or below the simulated amounts of C*, DFT's layers rebuild the face or react, so their saturation is unsure, and a real face may go on reacting."}, {"member": "Al(CH3)2Cl and then H2", "note": "None up to 923 K in rev-vdW-DF2, r²SCAN+rVV10, optB88-vdW and RPBE. The cycles already deposit from 498 K in rev-vdW-DF2 (solid TiC), and only the favouring of that solid keeps this from counting. How much of it would form wasn't calculated. TiI3 (which is assumed to be as volatile as TiBr3) leaves as fast as its vapour pressure in the model allows at 200 to 275 °C in r²SCAN+rVV10; 200 to 225 °C in optB88-vdW. That rate is an upper bound, and the pressure can be several powers of ten off, so any etching, onset or end of growth there is unsure. In rev-vdW-DF2 at 250 to 400 °C a dose converts or removes nearly all of the main solid in the one layer within reach, so with a deeper reach it might go on. Near or below the simulated amounts of C*, DFT's layers rebuild the face or react, so their saturation is unsure, and a real face may go on reacting."}, {"member": "Al(CH3)3", "note": "None up to 923 K in rev-vdW-DF2, r²SCAN+rVV10, optB88-vdW and RPBE. The cycles already deposit from 523 K in rev-vdW-DF2 (solid TiC), 523 K in r²SCAN+rVV10 (solid TiC) and 598 K in optB88-vdW (solid TiC), and only the favouring of that solid keeps this from counting. How much of it would form wasn't calculated. TiI3 (which is assumed to be as volatile as TiBr3) leaves as fast as its vapour pressure in the model allows at 175 °C in rev-vdW-DF2; 200 to 275 °C in r²SCAN+rVV10; 200 to 225 °C in optB88-vdW. That rate is an upper bound, and the pressure can be several powers of ten off, so any etching, onset or end of growth there is unsure. Up to 400 °C the film is etched as TiI3 (which is assumed to be as volatile as TiBr3) in only some functionals (300 °C in r²SCAN+rVV10; 375 to 400 °C in optB88-vdW; 150 to 400 °C in RPBE), so that may be their error. In rev-vdW-DF2 at 275 to 400 °C a dose converts or removes nearly all of the main solid in the one layer within reach, so with a deeper reach it might go on. Near or below the simulated amounts of C*, DFT's layers rebuild the face or react, so their saturation is unsure, and a real face may go on reacting."}, {"member": "Al(CH3)3 and then H2", "note": "None up to 923 K in rev-vdW-DF2, r²SCAN+rVV10, optB88-vdW and RPBE. The cycles already deposit from 523 K in rev-vdW-DF2 (solid TiC) and 523 K in r²SCAN+rVV10 (solid TiC), and only the favouring of that solid keeps this from counting. How much of it would form wasn't calculated. TiI3 (which is assumed to be as volatile as TiBr3) leaves as fast as its vapour pressure in the model allows at 200 to 275 °C in r²SCAN+rVV10; 200 to 225 °C in optB88-vdW. That rate is an upper bound, and the pressure can be several powers of ten off, so any etching, onset or end of growth there is unsure. In rev-vdW-DF2 at 275 to 400 °C a dose converts or removes nearly all of the main solid in the one layer within reach, so with a deeper reach it might go on. Near or below the simulated amounts of C*, DFT's layers rebuild the face or react, so their saturation is unsure, and a real face may go on reacting."}, {"member": "Al(CH3CH(CH2)CH3)3", "note": "None up to 923 K in rev-vdW-DF2, optB88-vdW and RPBE. With shared crowding, 398 K. The cycles already deposit from 348 K in optB88-vdW (solid TiH2), and only the favouring of that solid keeps this from counting. How much of it would form wasn't calculated. TiI3 (which is assumed to be as volatile as TiBr3) leaves as fast as its vapour pressure in the model allows at 200 to 275 °C in r²SCAN+rVV10; 200 to 225 °C in optB88-vdW. That rate is an upper bound, and the pressure can be several powers of ten off, so any etching, onset or end of growth there is unsure. Up to 400 °C the film is etched as TiI3 (which is assumed to be as volatile as TiBr3) in only some functionals (150 to 400 °C in RPBE), so that may be their error. Whether the film grows up to 400 °C in rev-vdW-DF2 is reversed if a metal atom can join or leave the film with one halogen, as at a kink. In rev-vdW-DF2 at 200 to 400 °C a dose converts or removes nearly all of the main solid in the one layer within reach, so with a deeper reach it might go on.", "r²SCAN+rVV10": 398.0}, {"member": "Al(N(CH3)2)3 and then H2", "note": "None up to 923 K in rev-vdW-DF2, r²SCAN+rVV10, optB88-vdW and RPBE. TiI3 (which is assumed to be as volatile as TiBr3) leaves as fast as its vapour pressure in the model allows at 200 to 250 °C in r²SCAN+rVV10; 200 to 225 °C in optB88-vdW. That rate is an upper bound, and the pressure can be several powers of ten off, so any etching, onset or end of growth there is unsure. In rev-vdW-DF2 at 375 to 400 °C a dose converts or removes nearly all of the main solid in the one layer within reach, so with a deeper reach it might go on. Near or below the simulated amounts of C* and N*, DFT's layers rebuild the face or react, so their saturation is unsure, and a real face may go on reacting."}, {"member": "AlCl3 and then H2", "note": "None up to 923 K in rev-vdW-DF2, r²SCAN+rVV10, optB88-vdW and RPBE. TiI3 (which is assumed to be as volatile as TiBr3) leaves as fast as its vapour pressure in the model allows at 200 to 275 °C in r²SCAN+rVV10; 200 to 225 °C in optB88-vdW. That rate is an upper bound, and the pressure can be several powers of ten off, so any etching, onset or end of growth there is unsure. In rev-vdW-DF2 at 275 to 400 °C a dose converts or removes nearly all of the main solid in the one layer within reach, so with a deeper reach it might go on. Near or below the simulated amounts of Cl*, DFT's layers rebuild the face or react, so their saturation is unsure, and a real face may go on reacting."}, {"member": "AlH(CH3)2", "note": "None up to 923 K in rev-vdW-DF2, optB88-vdW and RPBE. With shared crowding, 323 K. The cycles already deposit from 323 K in rev-vdW-DF2 (solid TiC) and 323 K in optB88-vdW (solid Al4C3), and only the favouring of that solid keeps this from counting. How much of it would form wasn't calculated. TiI3 (which is assumed to be as volatile as TiBr3) leaves as fast as its vapour pressure in the model allows at 200 to 275 °C in r²SCAN+rVV10; 200 to 225 °C in optB88-vdW. That rate is an upper bound, and the pressure can be several powers of ten off, so any etching, onset or end of growth there is unsure. In rev-vdW-DF2 at 200 to 400 °C a dose converts or removes nearly all of the main solid in the one layer within reach, so with a deeper reach it might go on. Near or below the simulated amounts of C*, DFT's layers rebuild the face or react, so their saturation is unsure, and a real face may go on reacting.", "r²SCAN+rVV10": 398.0}, {"member": "AlH3(N(CH3)3)", "note": "None up to 923 K in rev-vdW-DF2, r²SCAN+rVV10, optB88-vdW and RPBE. No calculated solid limits how fast AlH2I, AlHI2 and AlH3 can leave, so that volatility is assumed. TiI3 (which is assumed to be as volatile as TiBr3) leaves as fast as its vapour pressure in the model allows at 200 to 275 °C in r²SCAN+rVV10; 200 to 225 °C in optB88-vdW. That rate is an upper bound, and the pressure can be several powers of ten off, so any etching, onset or end of growth there is unsure. In rev-vdW-DF2 at 200 to 400 °C a dose converts or removes nearly all of the main solid in the one layer within reach, so with a deeper reach it might go on. Near or below the simulated amounts of N*, DFT's layers rebuild the face or react, so their saturation is unsure, and a real face may go on reacting."}, {"member": "AlI3 and then H2", "note": "None up to 923 K in rev-vdW-DF2, r²SCAN+rVV10, optB88-vdW and RPBE. TiI3 (which is assumed to be as volatile as TiBr3) leaves as fast as its vapour pressure in the model allows at 200 to 275 °C in r²SCAN+rVV10; 200 to 225 °C in optB88-vdW. That rate is an upper bound, and the pressure can be several powers of ten off, so any etching, onset or end of growth there is unsure. In rev-vdW-DF2 at 275 to 400 °C a dose converts or removes nearly all of the main solid in the one layer within reach, so with a deeper reach it might go on."}]}, {"quantity": "the width of the film's window of self-limited growth up to 400 °C, in K (25 for each temperature in it)", "methods_and_checks": ["Our own mean-field simulations of thermal ALD on one face of the film, every 25 °C from 50 to 650 °C, with rate constants from plane-wave DFT: rev-vdW-DF2's structures and vibrations, and each functional's single points. Doses are 10 Pa of the precursor for 2 s and 100 Pa of each co-reactant for 10 s. optB88-vdW is close kin to rev-vdW-DF2, and RPBE has no dispersion, which can give a molecule a false barrier to landing. The model has only the film's own surface and buries free carbon only where a quantity says so, so it can miss the decomposition that ends a real window. It assumes that by-products never return, so that an uphill cycle can run, that a dose of Si or B limits itself, and that just one layer of a compound film can react in a cycle, and mixes freely. It also assumes that H and a co-reactant's own species don't crowd the precursor's, though in DFT's layers they do. Many windows rest on that, so a note gives rev-vdW-DF2's value with shared crowding where it differs. Each cycle has its own list of steps, whose choice can change a carbon-bearing precursor's growth hundreds of times, and decide whether there is any. A full layer can jam, since a step's products need their whole size in it, which can give a false lack of growth. Growth can be very sensitive to those sizes: making one residue 7% smaller cut one cycle's a hundredfold, and giving fragments that differ only in H their own sizes, in place of one, moved some onsets by over 200 K, in several functionals alike. Growth counts as the film's where it's near its composition, the precursor doesn't go on depositing with its residues, and no one foreign solid stays favoured, with over one atom a nm² of its foreign elements on the face, through all the doses (in unlimited growth, the precursor's) of the last cycle, or of most of the last ones where they swing. One usually is after some dose, so a real film may be impure. Growth doesn't count as self-limited where a longer dose of the precursor, or of a co-reactant with Al or Zn, was found to raise the deposit steeply, to several layers. All four functionals put every checked deposition from a halide, a carbonyl or RuO4 too far uphill, by about half of its enthalpy's mean size, so a lack of growth, or etching, may be false even where they agree. This model missed our pass mark against published processes (70% of each outcome right, and temperatures within 50 K, better than guessing their median and 75% in order). So did an earlier version, whose cases guided its changes. It ran at its own doses, on flat faces, and is fitted to no case, but wasn't built blind to any. Growth counted, self-limited or not, at any temperature that the paper tried, unless one foreign solid stayed favoured. The figures are rev-vdW-DF2's. Its new cases are too few for a pass. Of 6 processes that grew the metal, it grew it in 3, but all of those are just old cases with one more dose. In 6 that grew an oxide or a nitride, it grew no metal, but nothing else either. For 7 precursors, its temperatures of decomposition were a mean 219 K from the published ones (42% of the absolute temperature; +162 K with its sign), or 120 K (23%; +40 K) if their carbon can become graphite, against 85 K for guessing their median. Many of the published ones are only upper bounds, and one is disputed. On the old cases, which are no test of the changes, it grew the metal in 19 of the 24 that did (RPBE in 4, and rev-vdW-DF2 in 2 if every adsorbate crowds every other), and wrongly in 3 of the 11 that didn't. It was off by 78 K (16%; +58 K) in 18 lowest reported temperatures of growth, against 47 K for guessing, and by 267 K (50%; +255 K) in 8 of decomposition, or 126 K (24%; +37 K) with graphite, against 86 K. Temperatures outside 50 to 650 °C count as those ends, and without graphite 9 of the 15 precursors didn't decompose below 650 °C. Most of the processes that grew the metal burn the ligands of Ru, Rh or Ir, and none confirms the model's growth from a chloride, or of a silicide or an aluminide. The model also missed our pass mark on published processes for Co, Cu, Ni, Pt, W and four nitrides, with no silicide or aluminide among them. They were listed beforehand, but the model was then changed after runs on closely related cycles, and a few weren't calculated. In rev-vdW-DF2 it grew the metal in 13 of 15 that did (7 if every adsorbate crowds every other, and 4 in RPBE), though two of those were only a Cu precursor's own decomposition. The count stayed at 13 until more of nitrogen's steps were added, which made it 14, but that came after these results had been seen, so the gain is no test. It grew the metal in just 2 of 12 more that had been set aside as poorer tests. It grew a conducting nitride in 2 of 10 that did, and only from 450 °C. Of 28 that gave an oxide, another nitride or nothing, it wrongly grew the conductor in 11 (4 with that crowding), and nothing in 14. With O₂ or O₃ as the only co-reactant, all 12 processes of Co, Cu, Ni and W really gave oxides, but it gave the metal in 7. It was off by a mean 122 K (23% of the absolute temperature; +89 K with its sign) in 11 lowest reported temperatures of growth, most of all on the nitrides, against 79 K for guessing their median. In 11 temperatures of decomposition, many only bounds and none on Cu or Ni, it was off by 264 K (51%; +264 K), or 135 K (26%; +84 K) with graphite, against 66 K. Those figures count as 650 °C the 2 that didn't grow below that, and the 7 that didn't decompose (1 with graphite)."], "members": [{"member": "Al(C2H5)3", "note": "TiI3 (which is assumed to be as volatile as TiBr3) leaves as fast as its vapour pressure in the model allows at 200 to 275 °C in r²SCAN+rVV10; 200 to 225 °C in optB88-vdW. That rate is an upper bound, and the pressure can be several powers of ten off, so any etching, onset or end of growth there is unsure. At 100 to 125 °C in RPBE the cycles don't settle, but swing, and their mean is given. Such swings need the model's uniform layer, and may not be real. In rev-vdW-DF2 at 325 to 400 °C a dose converts or removes nearly all of the main solid in the one layer within reach, so with a deeper reach it might go on. Near or below the simulated amounts of C*, DFT's layers rebuild the face or react, so their saturation is unsure, and a real face may go on reacting.", "rev-vdW-DF2": 0.0, "r²SCAN+rVV10": 0.0, "optB88-vdW": 0.0, "RPBE": 0.0}, {"member": "Al(CH3)2Cl and then H2", "note": "TiI3 (which is assumed to be as volatile as TiBr3) leaves as fast as its vapour pressure in the model allows at 200 to 275 °C in r²SCAN+rVV10; 200 to 225 °C in optB88-vdW. That rate is an upper bound, and the pressure can be several powers of ten off, so any etching, onset or end of growth there is unsure. In rev-vdW-DF2 at 250 to 400 °C a dose converts or removes nearly all of the main solid in the one layer within reach, so with a deeper reach it might go on. Near or below the simulated amounts of C*, DFT's layers rebuild the face or react, so their saturation is unsure, and a real face may go on reacting.", "rev-vdW-DF2": 0.0, "r²SCAN+rVV10": 0.0, "optB88-vdW": 0.0, "RPBE": 0.0}, {"member": "Al(CH3)3", "note": "TiI3 (which is assumed to be as volatile as TiBr3) leaves as fast as its vapour pressure in the model allows at 175 °C in rev-vdW-DF2; 200 to 275 °C in r²SCAN+rVV10; 200 to 225 °C in optB88-vdW. That rate is an upper bound, and the pressure can be several powers of ten off, so any etching, onset or end of growth there is unsure. Up to 400 °C the film is etched as TiI3 (which is assumed to be as volatile as TiBr3) in only some functionals (300 °C in r²SCAN+rVV10; 375 to 400 °C in optB88-vdW; 150 to 400 °C in RPBE), so that may be their error. In rev-vdW-DF2 at 275 to 400 °C a dose converts or removes nearly all of the main solid in the one layer within reach, so with a deeper reach it might go on. Near or below the simulated amounts of C*, DFT's layers rebuild the face or react, so their saturation is unsure, and a real face may go on reacting.", "rev-vdW-DF2": 0.0, "r²SCAN+rVV10": 0.0, "optB88-vdW": 0.0, "RPBE": 0.0}, {"member": "Al(CH3)3 and then H2", "note": "TiI3 (which is assumed to be as volatile as TiBr3) leaves as fast as its vapour pressure in the model allows at 200 to 275 °C in r²SCAN+rVV10; 200 to 225 °C in optB88-vdW. That rate is an upper bound, and the pressure can be several powers of ten off, so any etching, onset or end of growth there is unsure. In rev-vdW-DF2 at 275 to 400 °C a dose converts or removes nearly all of the main solid in the one layer within reach, so with a deeper reach it might go on. Near or below the simulated amounts of C*, DFT's layers rebuild the face or react, so their saturation is unsure, and a real face may go on reacting.", "rev-vdW-DF2": 0.0, "r²SCAN+rVV10": 0.0, "optB88-vdW": 0.0, "RPBE": 0.0}, {"member": "Al(CH3CH(CH2)CH3)3", "note": "With shared crowding, 50 K. TiI3 (which is assumed to be as volatile as TiBr3) leaves as fast as its vapour pressure in the model allows at 200 to 275 °C in r²SCAN+rVV10; 200 to 225 °C in optB88-vdW. That rate is an upper bound, and the pressure can be several powers of ten off, so any etching, onset or end of growth there is unsure. Up to 400 °C the film is etched as TiI3 (which is assumed to be as volatile as TiBr3) in only some functionals (150 to 400 °C in RPBE), so that may be their error. Whether the film grows up to 400 °C in rev-vdW-DF2 is reversed if a metal atom can join or leave the film with one halogen, as at a kink. In rev-vdW-DF2 at 200 to 400 °C a dose converts or removes nearly all of the main solid in the one layer within reach, so with a deeper reach it might go on.", "rev-vdW-DF2": 0.0, "r²SCAN+rVV10": 0.0, "optB88-vdW": 0.0, "RPBE": 0.0}, {"member": "Al(N(CH3)2)3 and then H2", "note": "TiI3 (which is assumed to be as volatile as TiBr3) leaves as fast as its vapour pressure in the model allows at 200 to 250 °C in r²SCAN+rVV10; 200 to 225 °C in optB88-vdW. That rate is an upper bound, and the pressure can be several powers of ten off, so any etching, onset or end of growth there is unsure. In rev-vdW-DF2 at 375 to 400 °C a dose converts or removes nearly all of the main solid in the one layer within reach, so with a deeper reach it might go on. Near or below the simulated amounts of C* and N*, DFT's layers rebuild the face or react, so their saturation is unsure, and a real face may go on reacting.", "rev-vdW-DF2": 0.0, "r²SCAN+rVV10": 0.0, "optB88-vdW": 0.0, "RPBE": 0.0}, {"member": "AlCl3 and then H2", "note": "TiI3 (which is assumed to be as volatile as TiBr3) leaves as fast as its vapour pressure in the model allows at 200 to 275 °C in r²SCAN+rVV10; 200 to 225 °C in optB88-vdW. That rate is an upper bound, and the pressure can be several powers of ten off, so any etching, onset or end of growth there is unsure. In rev-vdW-DF2 at 275 to 400 °C a dose converts or removes nearly all of the main solid in the one layer within reach, so with a deeper reach it might go on. Near or below the simulated amounts of Cl*, DFT's layers rebuild the face or react, so their saturation is unsure, and a real face may go on reacting.", "rev-vdW-DF2": 0.0, "r²SCAN+rVV10": 0.0, "optB88-vdW": 0.0, "RPBE": 0.0}, {"member": "AlH(CH3)2", "note": "TiI3 (which is assumed to be as volatile as TiBr3) leaves as fast as its vapour pressure in the model allows at 200 to 275 °C in r²SCAN+rVV10; 200 to 225 °C in optB88-vdW. That rate is an upper bound, and the pressure can be several powers of ten off, so any etching, onset or end of growth there is unsure. In rev-vdW-DF2 at 200 to 400 °C a dose converts or removes nearly all of the main solid in the one layer within reach, so with a deeper reach it might go on. Near or below the simulated amounts of C*, DFT's layers rebuild the face or react, so their saturation is unsure, and a real face may go on reacting.", "rev-vdW-DF2": 0.0, "r²SCAN+rVV10": 0.0, "optB88-vdW": 0.0, "RPBE": 0.0}, {"member": "AlH3(N(CH3)3)", "note": "No calculated solid limits how fast AlH2I, AlHI2 and AlH3 can leave, so that volatility is assumed. TiI3 (which is assumed to be as volatile as TiBr3) leaves as fast as its vapour pressure in the model allows at 200 to 275 °C in r²SCAN+rVV10; 200 to 225 °C in optB88-vdW. That rate is an upper bound, and the pressure can be several powers of ten off, so any etching, onset or end of growth there is unsure. In rev-vdW-DF2 at 200 to 400 °C a dose converts or removes nearly all of the main solid in the one layer within reach, so with a deeper reach it might go on. Near or below the simulated amounts of N*, DFT's layers rebuild the face or react, so their saturation is unsure, and a real face may go on reacting.", "rev-vdW-DF2": 0.0, "r²SCAN+rVV10": 0.0, "optB88-vdW": 0.0, "RPBE": 0.0}, {"member": "AlI3 and then H2", "note": "TiI3 (which is assumed to be as volatile as TiBr3) leaves as fast as its vapour pressure in the model allows at 200 to 275 °C in r²SCAN+rVV10; 200 to 225 °C in optB88-vdW. That rate is an upper bound, and the pressure can be several powers of ten off, so any etching, onset or end of growth there is unsure. In rev-vdW-DF2 at 275 to 400 °C a dose converts or removes nearly all of the main solid in the one layer within reach, so with a deeper reach it might go on.", "rev-vdW-DF2": 0.0, "r²SCAN+rVV10": 0.0, "optB88-vdW": 0.0, "RPBE": 0.0}], "agreement": {"margin": 25.0, "all methods but RPBE": {"on_each_member's_sign": {"agree": 0, "disagree": 0, "too_close_to_tell": 10}, "on_each_pair's_order": {"agree": 0, "disagree": 0, "too_close_to_tell": 45}}, "all methods": {"on_each_member's_sign": {"agree": 0, "disagree": 0, "too_close_to_tell": 10}, "on_each_pair's_order": {"agree": 0, "disagree": 0, "too_close_to_tell": 45}}, "r²SCAN+rVV10 against rev-vdW-DF2": {"on_each_member's_sign": {"agree": 0, "disagree": 0, "too_close_to_tell": 10}, "on_each_pair's_order": {"agree": 0, "disagree": 0, "too_close_to_tell": 45}, "mean_difference": 0.0, "mean_absolute_difference_as_percent_of_the_mean_size": null, "mean_absolute_difference_in_changes_between_members_as_percent_of_their_mean_size": null}, "optB88-vdW against rev-vdW-DF2": {"on_each_member's_sign": {"agree": 0, "disagree": 0, "too_close_to_tell": 10}, "on_each_pair's_order": {"agree": 0, "disagree": 0, "too_close_to_tell": 45}, "mean_difference": 0.0, "mean_absolute_difference_as_percent_of_the_mean_size": null, "mean_absolute_difference_in_changes_between_members_as_percent_of_their_mean_size": null}, "RPBE against rev-vdW-DF2": {"on_each_member's_sign": {"agree": 0, "disagree": 0, "too_close_to_tell": 10}, "on_each_pair's_order": {"agree": 0, "disagree": 0, "too_close_to_tell": 45}, "mean_difference": 0.0, "mean_absolute_difference_as_percent_of_the_mean_size": null, "mean_absolute_difference_in_changes_between_members_as_percent_of_their_mean_size": null}}}]}